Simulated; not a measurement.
{"material": "P-6m2 NbN(10-11) on P6₃mc PbI₂(0001) [4H polytype]", "family": "metals on semiconductors and insulators", "design": {"substrate": "PbI2", "film": "NbN P-6m2", "fit": 1}, "method": "One abrupt interface between two stoichiometric slabs in vacuum, at 0 K, with the film strained to the substrate. Indices are on the axes of each space group's standard setting. Each crystal was relaxed beforehand in r²SCAN+rVV10 in VASP. The learned potential PET-MAD ranked its faces and endings, and with D3 chose the arrangement, and but for magnetic metals and some other magnets set the film's thinning and inner displacements and each slab's far face, which DFT holds as they are. r²SCAN+rVV10 in our DFT code (PAW, 480 eV, dipole correction) relaxed up to 6 Å on each side of the interface, and the same atoms of each slab alone, for up to three pairs of endings. The values are those of the pair with the highest work of separation less the cost of its two cuts, which is the potential's less what the bare slabs gain in DFT. Band edges are those of the unstrained bulk crystals in HSE06, plus any spin–orbit shift from r²SCAN in VASP, lined up by the atoms' potentials in each slab's middle, and followed to the interface along any field there.", "check_against_measurements": {"summary": "The barriers were compared with published measurements on 249 pairs, whatever face was measured and with a pair's two barriers related by its measured gap, and were 0.45 eV off for electrons and 0.53 for holes (root mean square), with the largest misses on wide gaps. Their differences between two substrates under one metal beat predicting none, though for electrons only narrowly without the gaps of over 5 eV, but those between two metals on one substrate didn't: they were 0.44 eV off against 0.38, though 70% of those measured at 0.2 eV or more had the right sign. The works were compared with those of 62 pairs, mostly from liquid drops on ceramics or glass and then raised by 28% (the median by which the solid metals' calculated surface energies exceed their liquids' measured surface tensions), and were 0.76 J/m² too high on average, most of all on nitrides, SiC and diamond, and their differences were worse than predicting none (1.04 against 0.54 J/m²). The dipole is unchecked. Where two metals' barriers were calculated to differ by 0.65 eV or more, the measured difference was typically a third of that, so a ranking of metals is the calculation's, and may not hold in real contacts. The 25 electron barriers that were calculated at 0.6 eV or less, with 1.5 eV or more for holes, were 0.5 eV too low on average. About a fifth of the library was added after this comparison: most of its magnets, ordered alloys and semimetals, every crystal of over 24 atoms, and those with Pr, Nd or a noble gas. Eleven electron barriers with those metals, seven of them Cr's, were then 0.77 eV off, or 0.43 without Cr on BN, which was 2.2 eV too low. Three more were stopped unfinished.", "properties": {"electron barrier": {"bar": "missed, with an error in a change of substrate of 0.63 eV, against a bar of 0.40 and 1.31 for predicting no change", "least_change_taken_as_resolved": "0.65 eV"}, "hole barrier": {"bar": "missed, with an error in a change of substrate of 0.80 eV, against a bar of 0.40 and 1.71 for predicting no change", "least_change_taken_as_resolved": "0.8 eV"}}, "failed": {"a barrier's change between two metals on one substrate": "an error of 0.44 eV, against a bar of 0.40 and 0.38 for predicting no change", "work of separation": "an error in a change of 1.04 J/m², against a bar of 0.45 and 0.54 for predicting no change"}}, "warnings": ["Nothing tests how far the two crystals would react in time, or whether this interface could be grown. Other faces, endings or oxygen contents can give very different values."], "caution": "Some of these results are doubtful; see the notes after them.", "substrate": {"formula": "PbI2", "space_group": "P6_3mc", "lattice_lengths_A": [4.57, 4.57, 14.122], "face": "(0001)", "cells_in_the_ending": 1, "outer_planes_before_relaxing": "I, Pb at 1.9 Å", "on_the_relaxed_bare_face": "each element's outermost atom lies at a depth of 0.0 Å for I and 1.9 Å for Pb", "r2scan_rvv10_gap_without_spin_orbit_coupling_eV": 2.59, "spin_orbit_coupling_included": true, "bare_ionisation_energy_eV": 6.47}, "film": {"formula": "NbN", "space_group": "P-6m2", "lattice_lengths_A": [2.948, 2.948, 2.873], "face": "(10-11)", "cells_in_the_ending": 1, "outer_planes_before_relaxing": "Nb, N at 0.3 Å, Nb at 1.9 Å, N at 2.2 Å", "on_the_relaxed_bare_face": "each element's outermost atom lies at a depth of 0.0 Å for Nb and 0.3 Å for N", "note": "The lattice lengths are the unstrained crystal's, and the bare levels the strained film's.", "bare_work_function_eV": 3.39}, "fit": "6 cells of NbN(10-11) on 4 of PbI₂(0001), with [10-1-2] along [1-100], in 72.3 Å² and 132 atoms; the film is strained by +3.3% and +3.0% in the plane and −1.5% along its normal", "values": {"hole_barrier_eV": 1.73, "work_of_separation_J_per_m2": 1.39, "shortest_distance_across_A": 2.81, "interface_dipole_eV": -1.35}, "standard_errors": {}, "definitions": {"hole_barrier_eV": "The Fermi level less the substrate's valence edge.", "work_of_separation_J_per_m2": "The energy to part the interface into two relaxed slabs, with the film still strained.", "shortest_distance_across_A": "The shortest distance between an atom of the substrate and one of the film.", "interface_dipole_eV": "How far joining raises the film's levels against the substrate's, from where a common vacuum level puts them."}, "search": ["the learned potential PET-MAD, with D3's dispersion, relaxed 32 placings, and has a work of separation of 1.25 J/m² for this one", "PbI₂ ends, before relaxing and in one cell of its face, in I, Pb at 1.9 Å", "NbN ends, before relaxing and in one cell of its face, in Nb, N at 0.3 Å, Nb at 1.9 Å, N at 2.2 Å", "this PbI₂ is the 4H polytype, with four planes of anions to a repeat"], "bonding": "shortest distance across 2.81 Å (Nb–I, the film's atom first); contacts within 1.17 times their covalent radii and 0.7 Å of both atoms' shortest: Nb–I 11.1 per nm² at 2.81–3.03 Å, Nb–Pb 2.8 per nm² at 3.38–3.41 Å", "structure": {"cell_A": [[0.0, 7.915, 0.0], [-9.139, 0.0, 0.0], [0.0, 0.0, 53.76]], "symbols": "I Pb I I Pb I I Pb I I Pb I I Pb I I Pb I I Pb I I Pb I I Pb I I Pb I I Pb I I Pb I I Pb I I Pb I I Pb I I Pb I N Nb N Nb N Nb N Nb N Nb N Nb N Nb N Nb N Nb N Nb N Nb N Nb N Nb N Nb N Nb N Nb N Nb N Nb N Nb N Nb N Nb N Nb N Nb N Nb N Nb N Nb N Nb N Nb N Nb N Nb N Nb N Nb N Nb N Nb N Nb N Nb N Nb N Nb N Nb N Nb N Nb N Nb", "substrate_atoms": 48, "positions_from_the_learned_potential_A": [[-4.57, 2.63, 7.08], [-2.29, 1.31, 8.97], [-4.57, 7.91, 10.84], [-2.28, 1.32, 14.17], [-4.57, 2.64, 16.06], [-4.57, 0.0, 17.94], [-4.57, 2.64, 21.23], [-2.28, 1.32, 23.12], [-4.57, 0.0, 25.0], [-2.17, 1.24, 28.33], [-5.1, 2.97, 30.16], [-5.88, 0.97, 32.75], [-6.86, 6.59, 7.08], [-4.57, 5.27, 8.97], [-6.86, 3.95, 10.84], [-4.57, 5.28, 14.17], [-6.85, 6.6, 16.06], [-6.85, 3.96, 17.94], [-6.85, 6.6, 21.23], [-4.57, 5.28, 23.12], [-6.85, 3.96, 25.0], [-4.71, 5.46, 28.23], [-6.95, 5.66, 30.55], [-0.57, 5.1, 32.76], [-0.0, 2.63, 7.08], [-6.86, 1.31, 8.97], [-0.0, 7.91, 10.84], [-6.85, 1.32, 14.17], [-9.14, 2.64, 16.06], [0.0, 0.0, 17.94], [-9.14, 2.64, 21.23], [-6.85, 1.32, 23.12], [0.0, 0.0, 25.0], [-6.82, 1.24, 28.31], [-8.4, 2.74, 30.42], [-2.2, 1.14, 32.79], [-2.29, 6.59, 7.08], [-0.0, 5.27, 8.97], [-2.29, 3.95, 10.84], [-9.14, 5.28, 14.17], [-2.28, 6.6, 16.06], [-2.28, 3.96, 17.94], [-2.28, 6.6, 21.23], [-9.14, 5.28, 23.12], [-2.28, 3.96, 25.0], [-0.08, 5.12, 28.4], [-2.37, 6.74, 29.89], [-4.25, 5.09, 32.78], [-8.55, 1.69, 46.68], [-7.02, 3.11, 46.42], [-8.55, 3.73, 44.88], [-8.55, 1.47, 44.58], [-7.03, 1.99, 42.99], [-8.55, 3.66, 42.68], [-7.03, 4.19, 41.12], [-7.03, 1.91, 40.8], [-8.55, 2.43, 39.25], [-7.02, 4.12, 38.94], [-7.02, 0.68, 37.38], [-8.56, 2.37, 37.04], [-7.05, 2.92, 35.56], [-5.57, 4.59, 35.24], [-0.93, 5.65, 46.68], [-8.55, 7.07, 46.42], [-0.93, 7.69, 44.88], [-0.93, 5.43, 44.58], [-8.55, 5.94, 42.99], [-0.93, 7.62, 42.68], [-8.55, 0.23, 41.12], [-8.55, 5.87, 40.8], [-0.94, 6.39, 39.24], [-8.55, 0.16, 38.94], [-8.56, 4.63, 37.37], [-0.94, 6.33, 37.01], [-8.53, 6.89, 35.56], [-7.1, 0.61, 35.25], [-2.46, 1.69, 46.68], [-0.93, 3.11, 46.42], [-2.46, 3.73, 44.88], [-2.46, 1.47, 44.58], [-0.94, 1.99, 42.99], [-2.46, 3.66, 42.68], [-0.93, 4.19, 41.12], [-0.93, 1.91, 40.8], [-2.46, 2.43, 39.23], [-0.94, 4.12, 38.93], [-0.95, 0.67, 37.36], [-2.47, 2.38, 36.99], [-0.91, 2.86, 35.55], [-8.48, 4.56, 35.24], [-3.98, 5.65, 46.68], [-2.45, 7.07, 46.42], [-3.98, 7.69, 44.88], [-3.98, 5.43, 44.58], [-2.46, 5.94, 42.99], [-3.98, 7.62, 42.68], [-2.46, 0.23, 41.12], [-2.46, 5.87, 40.8], [-3.98, 6.39, 39.23], [-2.46, 0.16, 38.92], [-2.46, 4.64, 37.32], [-3.97, 6.34, 36.99], [-2.45, 6.81, 35.52], [-0.88, 0.63, 35.23], [-5.5, 1.69, 46.68], [-3.98, 3.11, 46.42], [-5.5, 3.73, 44.88], [-5.5, 1.47, 44.58], [-3.98, 1.99, 42.99], [-5.5, 3.66, 42.68], [-3.98, 4.19, 41.12], [-3.98, 1.91, 40.8], [-5.5, 2.43, 39.24], [-3.98, 4.12, 38.92], [-3.98, 0.68, 37.32], [-5.49, 2.37, 37.01], [-3.99, 2.85, 35.52], [-2.44, 4.6, 35.16], [-7.03, 5.65, 46.68], [-5.5, 7.07, 46.42], [-7.03, 7.69, 44.88], [-7.03, 5.43, 44.58], [-5.51, 5.94, 42.99], [-7.03, 7.62, 42.68], [-5.5, 0.23, 41.12], [-5.5, 5.87, 40.8], [-7.03, 6.39, 39.25], [-5.5, 0.16, 38.93], [-5.5, 4.63, 37.37], [-7.02, 6.33, 37.04], [-5.53, 6.82, 35.55], [-4.0, 0.64, 35.14]], "relaxed_positions_A": [[-4.57, 2.63, 7.08], [-2.29, 1.31, 8.97], [-4.57, 7.91, 10.84], [-2.28, 1.32, 14.17], [-4.57, 2.64, 16.06], [-4.57, 0.0, 17.94], [-4.57, 2.64, 21.23], [-2.28, 1.32, 23.12], [-4.57, 0.0, 25.0], [-2.25, 1.3, 28.36], [-5.08, 3.06, 30.08], [-5.79, 0.98, 32.7], [-6.86, 6.59, 7.08], [-4.57, 5.27, 8.97], [-6.86, 3.95, 10.84], [-4.57, 5.28, 14.17], [-6.85, 6.6, 16.06], [-6.85, 3.96, 17.94], [-6.85, 6.6, 21.23], [-4.57, 5.28, 23.12], [-6.85, 3.96, 25.0], [-4.72, 5.5, 28.26], [-7.01, 5.55, 32.21], [-0.8, 5.0, 32.72], [-0.0, 2.63, 7.08], [-6.86, 1.31, 8.97], [-0.0, 7.91, 10.84], [-6.85, 1.32, 14.17], [-9.14, 2.64, 16.06], [0.0, 0.0, 17.94], [-9.14, 2.64, 21.23], [-6.85, 1.32, 23.12], [0.0, 0.0, 25.0], [-6.89, 1.3, 28.44], [-8.45, 2.82, 30.55], [-2.13, 1.05, 32.69], [-2.29, 6.59, 7.08], [-0.0, 5.27, 8.97], [-2.29, 3.95, 10.84], [-9.14, 5.28, 14.17], [-2.28, 6.6, 16.06], [-2.28, 3.96, 17.94], [-2.28, 6.6, 21.23], [-9.14, 5.28, 23.12], [-2.28, 3.96, 25.0], [0.0, 5.15, 28.6], [-2.37, 6.68, 29.81], [-4.1, 4.98, 32.7], [-8.55, 1.69, 46.57], [-7.02, 3.11, 46.31], [-8.55, 3.73, 44.78], [-8.55, 1.48, 44.48], [-7.03, 1.99, 42.89], [-8.55, 3.66, 42.58], [-7.02, 4.19, 41.02], [-7.02, 1.92, 40.7], [-8.55, 2.44, 39.16], [-7.02, 4.13, 38.83], [-7.02, 0.68, 37.27], [-8.55, 2.4, 36.98], [-7.04, 2.88, 35.48], [-5.57, 4.59, 35.12], [-0.93, 5.65, 46.57], [-8.54, 7.07, 46.31], [-0.93, 7.69, 44.78], [-0.93, 5.43, 44.48], [-8.55, 5.95, 42.89], [-0.93, 7.62, 42.58], [-8.55, 0.23, 41.02], [-8.55, 5.87, 40.7], [-0.94, 6.39, 39.13], [-8.55, 0.17, 38.84], [-8.54, 4.64, 37.25], [-0.94, 6.34, 36.92], [-8.54, 6.88, 35.48], [-7.14, 0.64, 35.14], [-2.45, 1.69, 46.57], [-0.93, 3.11, 46.31], [-2.45, 3.73, 44.78], [-2.45, 1.48, 44.48], [-0.93, 1.99, 42.89], [-2.45, 3.66, 42.58], [-0.93, 4.19, 41.02], [-0.93, 1.92, 40.7], [-2.46, 2.44, 39.13], [-0.93, 4.13, 38.83], [-0.94, 0.67, 37.26], [-2.46, 2.38, 36.92], [-0.89, 2.86, 35.47], [-8.47, 4.53, 35.11], [-3.98, 5.65, 46.57], [-2.45, 7.07, 46.31], [-3.98, 7.69, 44.78], [-3.98, 5.43, 44.48], [-2.46, 5.95, 42.89], [-3.98, 7.62, 42.58], [-2.45, 0.23, 41.02], [-2.45, 5.87, 40.7], [-3.98, 6.39, 39.13], [-2.45, 0.17, 38.82], [-2.46, 4.63, 37.23], [-3.98, 6.34, 36.91], [-2.46, 6.79, 35.45], [-0.8, 0.66, 35.13], [-5.5, 1.69, 46.57], [-3.97, 3.11, 46.31], [-5.5, 3.73, 44.78], [-5.5, 1.48, 44.48], [-3.98, 1.99, 42.89], [-5.5, 3.66, 42.58], [-3.98, 4.19, 41.02], [-3.98, 1.92, 40.7], [-5.5, 2.44, 39.14], [-3.98, 4.13, 38.82], [-3.97, 0.68, 37.21], [-5.49, 2.38, 36.93], [-3.98, 2.84, 35.44], [-2.45, 4.59, 35.1], [-7.02, 5.65, 46.57], [-5.5, 7.07, 46.31], [-7.02, 7.69, 44.78], [-7.02, 5.43, 44.48], [-5.5, 5.95, 42.89], [-7.02, 7.62, 42.58], [-5.5, 0.23, 41.02], [-5.5, 5.87, 40.7], [-7.02, 6.39, 39.14], [-5.5, 0.17, 38.82], [-5.5, 4.63, 37.25], [-7.02, 6.35, 36.94], [-5.52, 6.8, 35.46], [-3.97, 0.64, 35.06]], "largest_force_eV_per_A": 0.066}, "notes_on_the_results": {"known_limit": "Against measurements of liquid metals on crystals with a gap, this method's works of separation did worse than predicting no change. They are those of ideal, clean faces, and can be many times the measured ones, above all on diamond, SiC and nitrides. ", "warnings": ["The joined cell has rearranged, moving an atom of I in PbI₂ by 3.3 Å, and another search could end elsewhere.", "The crystals have begun to react or mix, and the values include that. These atoms have lost at least half of their shortest bonds to their own crystal, and are bonded to the other: 1 Pb of PbI₂ (from I to Nb)."]}, "run_times": ["structure search with the learned potential PET-MAD and D3 (132 atoms): 323 s on 16 vCPUs (AMD EPYC).", "r²SCAN+rVV10 potentials and edges of a bulk crystal in our DFT code (6 atoms): 5 s on 16 vCPUs (AMD EPYC).", "HSE06 band edges of a bulk crystal in our DFT code (6 atoms): 16 s on 16 vCPUs (AMD EPYC).", "r²SCAN+rVV10 relaxation of a slab in our DFT code, 3 runs (48 to 132 atoms): 30 to 417 s each on 16 vCPUs (AMD EPYC, Intel Xeon).", "r²SCAN+rVV10 single point of a slab in our DFT code, 3 runs (48 to 132 atoms): 74 to 375 s each on 16 vCPUs (Intel Xeon)."]}